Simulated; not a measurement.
{"formula": "LaBiRu2O7", "space_group": "Imma", "property": "Bader charges", "method": {"name": "r²SCAN, with Bader's analysis of the density", "program": "our DFT code", "known_error": "In our tests on over 100 crystals, our DFT code's and VASP's mean charges of an element differed by 0.01 e in the median, and by about 0.3 e at most, in perchlorates, where our DFT code's match a calculation with all the electrons."}, "notes": ["Sites are numbered by element in the order of the structure's list, and are given only where an element's atoms differ by 0.05 e or more.", "A Bader charge is not an oxidation state: in a salt it's usually smaller, and in an alloy it also counts how the atoms share the space.", "Our own script averages the atoms' charges, and gives any maximum of the density on a bond between two like atoms of a non-metal or metalloid to those atoms.", "Electrons between the atoms, as in an electride, count as an atom's unless the density has a maximum there.", "The values leave out spin–orbit coupling.", "The remaining notes are on the crystal's structure and ground state.", "Without a U, r²SCAN can turn an insulating oxide or halide with moments into a metal.", "The magnetic orders were compared without spin–orbit coupling, which is strong on Ru, and can change which is lowest.", "r²SCAN can give a metal moments that are too large, or that the real one lacks, and can choose the wrong order."], "structure": {"cell": {"a": 7.311, "b": 7.422, "c": 10.391}, "sites": [["La", "4a", 0, 0, 0], ["Bi", "4c", 0.25, 0.25, 0.25], ["Ru", "4b", 0, 0, 0.5], ["Ru", "4d", 0.25, 0.25, 0.75], ["O", "4e", 0, 0.25, 0.127], ["O", "4e", 0, 0.25, 0.4245], ["O", "4e", 0, 0.25, 0.832], ["O", "16j", 0.1985, 0.0457, 0.6278]], "relaxed_in": "r²SCAN", "starting_structure": "a guess, made by putting other elements into another crystal's structure, and relaxing or resizing it with learned potentials"}, "values": {"mean_charges_e": {"La": 2.17, "Bi": 1.96, "Ru": 1.87, "O": -1.12}, "charges_of_unlike_sites_e": {"O1": -1.33, "O2": -1.06, "O3": -1.13, "O4": -1.09}, "mean_basin_volumes_Å3": {"La": 17.4, "Bi": 16.8, "Ru": 11.2, "O": 12.1}}, "ground_state": {"method": "r²SCAN", "program": "our DFT code", "energy_above_hull_meV_per_atom": 15, "magnetic_order": "ferrimagnetic", "kind_of_order_is_decided_in_this_method": false}, "run_times": {"this_property": ["Our DFT code, r²SCAN single point with Bader charges (22 atoms, 384 k-points, spin-polarised): 1.7 min on 16 vCPUs (AMD EPYC)."]}}